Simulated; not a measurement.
{"series": "Adsorption of HfCl4 on hydroxylated (0001) faces of semiconductors", "what_changes": "the compound", "about": "These values are gathered from the members' own records, and the series may have further members that aren't given here. A pair of members is compared in the methods that have both. The methods disagree on it if two put it in opposite orders, each by more than any stated margin, and it's otherwise too close to tell if one is within that margin. Signs are counted likewise. A percentage is null where the mean size is within the margin. Agreement between methods doesn't show that they're right.", "quantities": [{"quantity": "adsorption energy, in eV", "methods_and_checks": ["Plane-wave PAW DFT, with one adsorbate in a periodic slab's cell. A learned potential proposed the poses, r²SCAN+rVV10 relaxed the best, and the other functionals took its lowest structure, which they relaxed again on metals and left as it was elsewhere, so another form may be lower in them. Each value is for the lowest structure found in which the adsorbate stays whole, counted from the clean slab and the free adsorbate, and is negative for binding. A member that reacted in every start, or in effect in its lowest structure, is missing. Reactions weren't searched for and no barrier was calculated, so a member with no remark on a lower product may be only metastable too. Members can also differ in their cell, as each one's coverage shows, and unlike surfaces in their slab's thickness and in how fully they're ended."], "members": [{"member": "4H-SiC(0001), with one OH on each top Si atom", "note": "1.0 per nm²; Hf bonded to the surface's O at 2.23 Å, hydrogen-bonded; its class is unchecked against measurements", "r²SCAN+rVV10": -1.13, "rev-vdW-DF2": -0.84, "RPBE-D3": -0.54, "HSE06-D3": -1.27, "ωB97M-V": -1.27}, {"member": "AlN(0001), with OH on three in four of the top Al atoms and H₂O on the rest", "note": "1.0 per nm²; Hf bonded to the surface's O at 2.17 Å, hydrogen-bonded, with 1 O–H bond of the slab opened; counted from a metastable form of the clean slab; the search also met a lower product of a reaction, at -2.51 eV in r²SCAN+rVV10; its class is unchecked against measurements", "r²SCAN+rVV10": -2.22, "rev-vdW-DF2": -1.85, "RPBE-D3": -1.49, "HSE06-D3": -2.4, "ωB97M-V": -2.33}, {"member": "GaN(0001), with OH on three in four of the top Ga atoms and H₂O on the rest", "note": "1.0 per nm²; Hf bonded to the surface's O at 2.19 Å, hydrogen-bonded, with 1 O–H bond of the slab opened; counted from a metastable form of the clean slab; its class is unchecked against measurements", "r²SCAN+rVV10": -2.25, "rev-vdW-DF2": -1.8, "RPBE-D3": -1.44, "HSE06-D3": -2.41, "ωB97M-V": -2.4}, {"member": "hydroxylated wurtzite ZnO(0001), with 5.6 bridging OH per nm²", "note": "0.9 per nm²; Hf bonded to the surface's O at 1.84 Å, with 7 Zn–O and 1 O–H bonds of the slab opened; its class is unchecked against measurements", "r²SCAN+rVV10": -3.83, "rev-vdW-DF2": -3.35, "RPBE-D3": -3.42, "HSE06-D3": -4.12, "ωB97M-V": -3.83}], "agreement": {"margin": 0.05, "all methods": {"on_each_member's_sign": {"agree": 4, "disagree": 0}, "on_each_pair's_order": {"agree": 5, "disagree": 0, "too_close_to_tell": 1}}, "rev-vdW-DF2 against r²SCAN+rVV10": {"on_each_member's_sign": {"agree": 4, "disagree": 0}, "on_each_pair's_order": {"agree": 5, "disagree": 0, "too_close_to_tell": 1}, "mean_difference": 0.397, "mean_absolute_difference_as_percent_of_the_mean_size": 16.9, "mean_absolute_difference_in_changes_between_members_as_percent_of_their_mean_size": 8.0}, "RPBE-D3 against r²SCAN+rVV10": {"on_each_member's_sign": {"agree": 4, "disagree": 0}, "on_each_pair's_order": {"agree": 5, "disagree": 0, "too_close_to_tell": 1}, "mean_difference": 0.635, "mean_absolute_difference_as_percent_of_the_mean_size": 26.9, "mean_absolute_difference_in_changes_between_members_as_percent_of_their_mean_size": 16.5}, "HSE06-D3 against r²SCAN+rVV10": {"on_each_member's_sign": {"agree": 4, "disagree": 0}, "on_each_pair's_order": {"agree": 5, "disagree": 0, "too_close_to_tell": 1}, "mean_difference": -0.193, "mean_absolute_difference_as_percent_of_the_mean_size": 8.2, "mean_absolute_difference_in_changes_between_members_as_percent_of_their_mean_size": 5.8}, "ωB97M-V against r²SCAN+rVV10": {"on_each_member's_sign": {"agree": 4, "disagree": 0}, "on_each_pair's_order": {"agree": 5, "disagree": 0, "too_close_to_tell": 1}, "mean_difference": -0.1, "mean_absolute_difference_as_percent_of_the_mean_size": 4.2, "mean_absolute_difference_in_changes_between_members_as_percent_of_their_mean_size": 5.9}}}]}